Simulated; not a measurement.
{"formula": "RaSnF4", "space_group": "P4/nmm", "property": "orbital make-up of the electronic states", "method": {"name": "r²SCAN+rVV10, with Löwdin's projections of the states", "program": "our DFT code", "known_error": "In our tests on 61 crystals, our DFT code and VASP agreed within 0.05 eV on a centre and 1 point on a share nine times in ten, but another choice of orbitals often changes a share by 10 to 60% of itself, and typically moves a centre by 0.1 eV, or by 0.3 for an early metal's d and 0.7 for a metal's p."}, "notes": ["Our DFT code projects the states on free atoms' orbitals, made orthogonal by Löwdin's method, and our own script averages over energy, so counts and shares are approximate.", "A shell's centre is the mean energy of the middle 80% of its filled states, over all its element's atoms, and its marks are the means around their 10% and 90% points. Its count includes its share of the bonds, so a formally empty shell has one too.", "What a shell has below the lowest energy that is counted, as in the 2s bands of N, O and F, is left out, so its count can be short.", "Energies are from the valence-band top, and states are counted down to −12 eV, or −17 for Sn 5s. A shell may have gaps between its marks, so its centre is a mean and needn't be a level. Weight in a distant band can pull a mark far out, and the centre too.", "The shares of the highest filled and the lowest empty state are means over any states that are degenerate with them. Those within 0.3 eV can differ, since a flatter band nearby can outweigh that state.", "The rest of the states lies in shells that aren't named, such as most elements' outer s, or in no orbital, as between the atoms. Most metals' empty p shells aren't projected on, so their neighbours' counts and shares take in part of that weight.", "The empty d shell of Ra is projected on for the shares, and not for the counts.", "The d shell of Ra is wide enough to take in part of the neighbours' states, so its weight in the filled states can be too high.", "These states are calculated without spin–orbit coupling, which would split Sn 5p.", "The remaining notes are on the crystal's structure and ground state.", "Nearly all the compounds of Ra from which the hull is built are copies of like elements' compounds, so a missing competing phase is likelier than usual.", "The gap of a halide in r²SCAN+rVV10 is typically 25 to 35% too narrow, by our tests."], "structure": {"origin_choice": 2, "cell": {"a": 4.352, "c": 11.095}, "sites": [["Ra", "2c", 0.25, 0.25, 0.1425], ["Sn", "2c", 0.25, 0.25, 0.6157], ["F", "2a", 0.75, 0.25, 0], ["F", "2c", 0.25, 0.25, 0.803], ["F", "4f", 0.75, 0.25, 0.3264]], "relaxed_in": "r²SCAN+rVV10", "starting_structure": "a guess, made by putting other elements into another crystal's structure, with its cell estimated from like compounds, by learned potentials and a fit to DFT's volumes"}, "values": {"filled_shells": {"Sn 5s": {"electrons_per_atom": 1.6, "centre_eV": -3.12, "lower_mark_eV": -7.4, "upper_mark_eV": -0.1}, "Sn 5p": {"electrons_per_atom": 1.0, "centre_eV": -3.23, "lower_mark_eV": -5.8, "upper_mark_eV": -0.2}, "F 2p": {"electrons_per_atom": 5.7, "centre_eV": -3.45, "lower_mark_eV": -5.6, "upper_mark_eV": -2.3}}, "shares_within_0.3_eV_of_the_valence_band_top_percent": {"Sn 5s": 51, "F 2p": 30, "Sn 5p": 16, "Ra 6d": 1, "the rest": 2}, "shares_within_0.3_eV_of_the_conduction_band_bottom_percent": {"Sn 5p": 76, "F 2p": 9, "Ra 6d": 3, "Sn 5s": 1, "the rest": 12}, "shares_of_the_highest_filled_state_percent": {"Sn 5s": 52, "F 2p": 29, "Sn 5p": 17, "Ra 6d": 1, "the rest": 1}, "shares_of_the_lowest_empty_state_percent": {"Sn 5p": 76, "F 2p": 8, "Ra 6d": 4, "the rest": 12}}, "ground_state": {"method": "r²SCAN+rVV10", "program": "our DFT code", "energy_above_hull_meV_per_atom": 0, "magnetic_order": "none"}, "run_times": {"this_property": ["Our DFT code, r²SCAN+rVV10 single point with density of states, 2 runs (12 atoms, 108 k-points, 845-point k-mesh for the density of states): 16 to 25 s each on 16 vCPUs (Intel Xeon).", "Of these, the runs added for the analysis of the shells (methods run: r²SCAN+rVV10) used 4.3 vCPU-minutes.", "Of these, the runs added for the analysis of the band edges (methods run: r²SCAN+rVV10) used 6.7 vCPU-minutes.", "A calculation may also rest on runs that weren't added for it."]}}